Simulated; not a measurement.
{"series": "Core-level shifts of the host's atoms around a guest on a site of O next to a vacancy of Al in α-Al₂O₃", "what_changes": "the guest and the charge, and with them at times the shape or the kind of site", "about": "These values are gathered from the members' own records, and the series may have further members that aren't given here. A pair of members is compared in the methods that have both. The methods disagree on it if two put it in opposite orders, each by more than any stated margin, and it's otherwise too close to tell if one is within that margin. Signs are counted likewise. A percentage is null where the mean size is within the margin. Agreement between methods doesn't show that they're right.", "quantities": [{"quantity": "the Al 2p shift of the defect's own Al, or else of the one whose bonds it changes most, or if our count of bonds finds none, of the one within 5.5 Å that has the largest initial-state shift, against its own site in the perfect crystal (or, if it's on none, the mean of the sites), in eV", "methods_and_checks": ["Each is a ΔSCF shift in VASP, with a whole core hole, on r²SCAN's structure in a cell of 190 sites, and is positive for a higher binding energy. A small v is a vacancy. This method missed its lab check: r²SCAN's shifts of hosts' atoms were a mean 56% off those measured for the same bonds at surfaces, at interfaces and in films, mostly too large at charged defects and too small at neutral ones, and its shifts of guests were 89% off. That of Si–H in silicon had the wrong sign, and no metal's line was checked. In our tests on a few gas molecules, the frozen core of this PAW file for Al put two Al 2p shifts a mean 0.15 eV (12%) off all-electron ΔSCF's in PySCF."], "members": [{"member": "Cl_O–v_Al(-2)", "note": "The Al is on or near a site of its own, 2.2 Å from the nearest part of the defect, and has 5 O at 1.77 to 2.08 Å and 1 Cl at 2.25 Å.", "r²SCAN": -0.76, "HSE06": -0.75, "PBEsol": -0.76}, {"member": "F_O–v_Al(-2)", "note": "The Al is on or near a site of its own, 2.1 Å from the nearest part of the defect, and has 5 O at 1.84 to 1.93 Å and 1 F at 2.09 Å.", "r²SCAN": -0.73, "HSE06": -0.72, "PBEsol": -0.7}], "agreement": {"margin": 0.1, "all methods": {"on_each_member's_sign": {"agree": 2, "disagree": 0}, "on_each_pair's_order": {"agree": 0, "disagree": 0, "too_close_to_tell": 1}}, "HSE06 against r²SCAN": {"on_each_member's_sign": {"agree": 2, "disagree": 0}, "on_each_pair's_order": {"agree": 0, "disagree": 0, "too_close_to_tell": 1}, "mean_difference": 0.01, "mean_absolute_difference_as_percent_of_the_mean_size": 1.3, "mean_absolute_difference_in_changes_between_members_as_percent_of_their_mean_size": null}, "PBEsol against r²SCAN": {"on_each_member's_sign": {"agree": 2, "disagree": 0}, "on_each_pair's_order": {"agree": 0, "disagree": 0, "too_close_to_tell": 1}, "mean_difference": 0.015, "mean_absolute_difference_as_percent_of_the_mean_size": 2.0, "mean_absolute_difference_in_changes_between_members_as_percent_of_their_mean_size": null}}}, {"quantity": "the O 1s shift of any O that is bonded to H, or else of the defect's own O, or else of the one whose bonds it changes most, or if our count of bonds finds none, of the one within 5.5 Å that has the largest initial-state shift, against its own site in the perfect crystal (or, if it's on none, the mean of the sites), in eV", "methods_and_checks": ["Each is a ΔSCF shift in VASP, with a whole core hole, on r²SCAN's structure in a cell of 190 sites, and is positive for a higher binding energy. A small v is a vacancy. This method missed its lab check: r²SCAN's shifts of hosts' atoms were a mean 56% off those measured for the same bonds at surfaces, at interfaces and in films, mostly too large at charged defects and too small at neutral ones, and its shifts of guests were 89% off. That of Si–H in silicon had the wrong sign, and no metal's line was checked."], "members": [{"member": "Cl_O–v_Al(-2)", "note": "The O is on or near a site of its own, 2.1 Å from the nearest part of the defect, and has 3 Al at 1.76 to 1.83 Å.", "r²SCAN": -2.16, "HSE06": -2.14, "PBEsol": -2.07}, {"member": "F_O–v_Al(-2)", "note": "The O is on or near a site of its own, 2.1 Å from the nearest part of the defect, and has 3 Al at 1.76 to 1.84 Å.", "r²SCAN": -1.69, "HSE06": -1.69, "PBEsol": -1.65}], "agreement": {"margin": 0.1, "all methods": {"on_each_member's_sign": {"agree": 2, "disagree": 0}, "on_each_pair's_order": {"agree": 1, "disagree": 0}}, "HSE06 against r²SCAN": {"on_each_member's_sign": {"agree": 2, "disagree": 0}, "on_each_pair's_order": {"agree": 1, "disagree": 0}, "mean_difference": 0.01, "mean_absolute_difference_as_percent_of_the_mean_size": 0.5, "mean_absolute_difference_in_changes_between_members_as_percent_of_their_mean_size": 4.3}, "PBEsol against r²SCAN": {"on_each_member's_sign": {"agree": 2, "disagree": 0}, "on_each_pair's_order": {"agree": 1, "disagree": 0}, "mean_difference": 0.065, "mean_absolute_difference_as_percent_of_the_mean_size": 3.4, "mean_absolute_difference_in_changes_between_members_as_percent_of_their_mean_size": 10.6}}}]}